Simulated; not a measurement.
{"formula": "La2AgPdO6", "space_group": "P-1", "property": "Bader charges", "method": {"name": "r²SCAN, with Bader's analysis of the density", "program": "our DFT code", "known_error": "In our tests on over 100 crystals, our DFT code's and VASP's mean charges of an element differed by 0.01 e in the median, and by about 0.3 e at most, in perchlorates, where our DFT code's match a calculation with all the electrons."}, "notes": ["Sites are numbered by element in the order of the structure's list, and are given only where an element's atoms differ by 0.05 e or more.", "A Bader charge is not an oxidation state: in a salt it's usually smaller, and in an alloy it also counts how the atoms share the space.", "Our own script averages the atoms' charges, and gives any maximum of the density on a bond between two like atoms of a non-metal or metalloid to those atoms.", "The remaining notes are on the crystal's structure and ground state.", "r²SCAN can choose the wrong magnetic order, or give one to a crystal that really has none."], "caution": "The crystal's structure or ground state is in some doubt; see the notes after the results.", "values": {"mean_charges_e": {"Ag": 0.96, "La": 2.17, "Pd": 1.43, "O": -1.12}, "charges_of_unlike_sites_e": {"O1": -1.09, "O2": -1.17, "O3": -1.17, "O4": -1.11, "O5": -1.1, "O6": -1.09}, "mean_basin_volumes_Å3": {"Ag": 14.3, "La": 17.8, "Pd": 10.9, "O": 12.3}}, "structure": {"cell": {"a": 5.66, "b": 6.126, "c": 7.798, "alpha": 90.19, "beta": 90.59, "gamma": 94.18}, "sites": [["Ag", "1a", 0, 0, 0], ["Ag", "1h", 0.5, 0.5, 0.5], ["La", "2i", 0.0101, 0.4295, 0.2493], ["La", "2i", 0.4717, 0.9262, 0.2505], ["Pd", "1b", 0, 0, 0.5], ["Pd", "1e", 0.5, 0.5, 0], ["O", "2i", 0.1129, 0.9587, 0.7419], ["O", "2i", 0.1565, 0.7225, 0.4406], ["O", "2i", 0.2132, 0.6675, 0.0465], ["O", "2i", 0.3088, 0.1766, 0.4515], ["O", "2i", 0.3262, 0.2074, 0.0583], ["O", "2i", 0.3884, 0.451, 0.757]], "relaxed_in": "r²SCAN", "starting_structure": "a guess, made by putting other elements into another crystal's structure, and relaxing or resizing it with learned potentials"}, "ground_state": {"method": "r²SCAN", "program": "our DFT code", "energy_above_hull_meV_per_atom": 14, "magnetic_order": "ferromagnetic"}, "notes_on_the_results": {"notes": ["The remaining notes are on the crystal's structure and ground state.", "The crystal's relaxation began in space group P2_1/c with 20 atoms in the primitive cell, and didn't keep that symmetry.", "Without a U, the gap in r²SCAN of a compound with moments on an open d shell can be several times too narrow."]}, "run_times": {"this_property": ["Our DFT code, r²SCAN single point with Bader charges (40 atoms, 84 k-points, spin-polarised): 3.4 min on 16 vCPUs (AMD EPYC)."]}}